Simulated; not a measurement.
{"series": "Pairs of Ge on a site of In with a defect on a site of O in bixbyite In2O3, at the charge +3", "what_changes": "the partner", "about": "These values are gathered from the members' own records, and the series may have further members that aren't given here. A pair of members is compared in the methods that have both. The methods disagree on it if two put it in opposite orders, each by more than any stated margin, and it's otherwise too close to tell if one is within that margin. Signs are counted likewise. A percentage is null where the mean size is within the margin. Agreement between methods doesn't show that they're right.", "quantities": [{"quantity": "the relaxation volume with the Fermi level tied to the conduction band's edge, in Å³", "methods_and_checks": ["Plane-wave PAW DFT, from supercells' stresses, with each method on its own lattice. Against measurements, and as a share of their mean size, HSE06 missed the volumes of 12 dopants in Si, Ge, GaAs and diamond by 20% on average, the pressure shifts of 16 levels in Si, Ge, GaAs and InP by 19%, and the traceless dipoles of 6 defects in Si and diamond by 26%, with every clear sign right. Most of those levels' shifts are largely the band's own. No other host was checked, and so no oxide or nitride."], "members": [{"member": "C on a site of O", "note": "This volume probably depends on the supercell."}, {"member": "N on a site of O", "note": "This volume probably depends on the supercell.", "HSE06": 22.2, "DD-r²SCAN": 20.8, "r²SCAN": 20.7}]}]}